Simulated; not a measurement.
{"formula": "YRu2Sb2", "space_group": "I4/mmm", "property": "plasma frequency and Fermi velocity", "method": {"name": "r²SCAN", "program": "The DFT code and BoltzTraP2 26.3.1", "known_error": "In our tests on 28 metals, its plasma frequencies missed the measured ones by 13% in the median and were mostly too high, most of all in the magnets Fe and FeSn, at 1.7 and 2.6 times the measured."}, "notes": ["BoltzTraP2 interpolated the bands from 180 irreducible k-points. The sums over the Fermi surface are at 300 K, without spin–orbit coupling. The plasma frequency is Drude's, unscreened. All electrons are taken to have one mean free path λ, which isn't calculated. Correlations that make electrons heavier are left out."], "structure": {"cell": {"a": 4.389, "c": 10.887}, "sites": [["Y", "2a", 0, 0, 0], ["Ru", "4d", 0, 0.5, 0.25], ["Sb", "4e", 0, 0, 0.3702]], "relaxed_in": "r²SCAN", "starting_structure": "a guess, made by putting other elements into a known structure and scaling its cell"}, "values": {"plasma_frequency_eV": 3.77, "rms_fermi_velocity_1e5_m_per_s": 4.95, "resistivity_times_mean_free_path_1e-16_ohm_m2": 19.7, "lowest_plasma_frequency_eV": 3.04, "highest_plasma_frequency_eV": 4.9, "resistivity_times_mean_free_path_along_best_axis_1e-16_ohm_m2": 12.8, "resistivity_times_mean_free_path_along_worst_axis_1e-16_ohm_m2": 26.9}, "ground_state": {"method": "r²SCAN", "program": "dft", "energy_above_hull_meV_per_atom": 180, "magnetic_order": "none"}, "notes_on_the_results": {"notes": ["The plasma frequency is 3.04 eV in the ab plane and 4.90 along c, with a root mean square of 3.77. On their own k-mesh, these sums have 0.46 states per eV and atom at the Fermi level.", "The resistivity times λ is 26.9 × 10⁻¹⁶ Ω m² in the ab plane and 12.8 along c, with a harmonic mean of 19.7."]}, "run_times": {"this_property": ["r²SCAN single point with band energies, 3 runs (5 atoms, 512 k-points): from 9 s (bands at 89 k-points) to 16 s (bands at 320 k-points) on 4 vCPUs (AMD EPYC), summing to 36 s.", "BoltzTraP2, band interpolation and Boltzmann transport, 2 runs (5 atoms, 3 bands): 4 s (89 irreducible k-points) and 5 s (180 irreducible k-points) on 4 vCPUs (AMD EPYC).", "Together these used 3.0 vCPU-minutes."]}}